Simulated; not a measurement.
{"series": "Paramagnetic pairs with Zr on a site of Ga in β-Ga₂O₃, at the charge 0", "what_changes": "its partner (a small v is a vacancy)", "about": "These values are gathered from the members' own records, and the series may have further members that aren't given here. A pair of members is compared in the methods that have both. The methods disagree on it if two put it in opposite orders, each by more than any stated margin, and it's otherwise too close to tell if one is within that margin. Signs are counted likewise. A percentage is null where the mean size is within the margin. Agreement between methods doesn't show that they're right.", "quantities": [{"quantity": "the principal hyperfine coupling of ⁶⁹Ga, for the shell and along the axis where it's largest in HSE06, in MHz", "methods_and_checks": ["These are calculated by DFT in VASP, in HSE06, a dielectric-dependent PBE0, r²SCAN and PBEsol, all at HSE06's static structure, with no spin–orbit coupling. Even in the hybrids, a small isotropic part can be off by tens of per cent or more for that reason, as each record's tests on radicals show. Each cell has one k-point. For the same spin density a coupling goes as 1/S. Against measured couplings, HSE06's median error in size was 7% for nuclei other than transition-metal guests' own, which passed our check, and 39% for those, which missed it: d³ and d⁵ ions were too small, and the d⁷ and d⁸ ions of Co, Ni and Cu too large."], "members": [{"member": "Fe_Ga, S = 2", "note": "on site 2 of Ga's 2 kinds (6 O at a mean 2.00 Å in the crystal) and site 2 of Ga's 2 kinds (6 O at a mean 2.00 Å in the crystal); a small coupling of Zr is rough. In PBEsol this coupling differs between the one k-point and a mesh by 13% of the larger.", "HSE06": 11.7, "DD-PBE0": 11.4, "r²SCAN": 15.3, "PBEsol": 18.0}, {"member": "Li_Ga, S = 1/2", "note": "on site 1 of Ga's 2 kinds (4 O at a mean 1.84 Å in the crystal) and site 2 of Ga's 2 kinds (6 O at a mean 2.00 Å in the crystal); a small coupling of Zr is rough", "HSE06": -83.7, "DD-PBE0": -83.5, "r²SCAN": -85.3, "PBEsol": -74.2}, {"member": "O_i, S = 1/2", "note": "on site 2 of Ga's 2 kinds (6 O at a mean 2.00 Å in the crystal); a small coupling of Zr is rough; never the lowest charge", "HSE06": -96.6, "DD-PBE0": -98.2, "r²SCAN": -87.4, "PBEsol": -68.4}, {"member": "v_Ga, S = 1", "note": "on site 1 of Ga's 2 kinds (4 O at a mean 1.84 Å in the crystal) and site 1 of Ga's 2 kinds (4 O at a mean 1.84 Å in the crystal); a small coupling of Zr is rough", "HSE06": -42.2, "DD-PBE0": -41.8, "r²SCAN": -44.8, "PBEsol": -47.0}], "agreement": {"margin": 1.0, "all methods": {"on_each_member's_sign": {"agree": 4, "disagree": 0}, "on_each_pair's_order": {"agree": 5, "disagree": 1}}, "DD-PBE0 against HSE06": {"on_each_member's_sign": {"agree": 4, "disagree": 0}, "on_each_pair's_order": {"agree": 6, "disagree": 0}, "mean_difference": -0.325, "mean_absolute_difference_as_percent_of_the_mean_size": 1.1, "mean_absolute_difference_in_changes_between_members_as_percent_of_their_mean_size": 1.8}, "r²SCAN against HSE06": {"on_each_member's_sign": {"agree": 4, "disagree": 0}, "on_each_pair's_order": {"agree": 6, "disagree": 0}, "mean_difference": 2.15, "mean_absolute_difference_as_percent_of_the_mean_size": 7.3, "mean_absolute_difference_in_changes_between_members_as_percent_of_their_mean_size": 11.1}, "PBEsol against HSE06": {"on_each_member's_sign": {"agree": 4, "disagree": 0}, "on_each_pair's_order": {"agree": 5, "disagree": 1}, "mean_difference": 9.8, "mean_absolute_difference_as_percent_of_the_mean_size": 20.8, "mean_absolute_difference_in_changes_between_members_as_percent_of_their_mean_size": 27.9}}}, {"quantity": "the principal hyperfine coupling of ¹⁷O, for the shell and along the axis where it's largest in HSE06, in MHz", "methods_and_checks": ["These are calculated by DFT in VASP, in HSE06, a dielectric-dependent PBE0, r²SCAN and PBEsol, all at HSE06's static structure, with no spin–orbit coupling. Even in the hybrids, a small isotropic part can be off by tens of per cent or more for that reason, as each record's tests on radicals show. Each cell has one k-point. For the same spin density a coupling goes as 1/S. Against measured couplings, HSE06's median error in size was 7% for nuclei other than transition-metal guests' own, which passed our check, and 39% for those, which missed it: d³ and d⁵ ions were too small, and the d⁷ and d⁸ ions of Co, Ni and Cu too large."], "members": [{"member": "Fe_Ga, S = 2", "note": "on site 2 of Ga's 2 kinds (6 O at a mean 2.00 Å in the crystal) and site 2 of Ga's 2 kinds (6 O at a mean 2.00 Å in the crystal); a small coupling of Zr is rough", "HSE06": -15.5, "DD-PBE0": -15.5, "r²SCAN": -17.7, "PBEsol": -17.2}, {"member": "Li_Ga, S = 1/2", "note": "on site 1 of Ga's 2 kinds (4 O at a mean 1.84 Å in the crystal) and site 2 of Ga's 2 kinds (6 O at a mean 2.00 Å in the crystal); a small coupling of Zr is rough", "HSE06": -312.0, "DD-PBE0": -317.0, "r²SCAN": -333.0, "PBEsol": -217.0}, {"member": "O_i, S = 1/2", "note": "on site 2 of Ga's 2 kinds (6 O at a mean 2.00 Å in the crystal); a small coupling of Zr is rough; never the lowest charge", "HSE06": -251.0, "DD-PBE0": -254.0, "r²SCAN": -277.0, "PBEsol": -199.0}, {"member": "v_Ga, S = 1", "note": "on site 1 of Ga's 2 kinds (4 O at a mean 1.84 Å in the crystal) and site 1 of Ga's 2 kinds (4 O at a mean 1.84 Å in the crystal); a small coupling of Zr is rough", "HSE06": -159.0, "DD-PBE0": -160.0, "r²SCAN": -183.0, "PBEsol": -127.0}], "agreement": {"margin": 1.0, "all methods": {"on_each_member's_sign": {"agree": 4, "disagree": 0}, "on_each_pair's_order": {"agree": 6, "disagree": 0}}, "DD-PBE0 against HSE06": {"on_each_member's_sign": {"agree": 4, "disagree": 0}, "on_each_pair's_order": {"agree": 6, "disagree": 0}, "mean_difference": -2.25, "mean_absolute_difference_as_percent_of_the_mean_size": 1.2, "mean_absolute_difference_in_changes_between_members_as_percent_of_their_mean_size": 1.7}, "r²SCAN against HSE06": {"on_each_member's_sign": {"agree": 4, "disagree": 0}, "on_each_pair's_order": {"agree": 6, "disagree": 0}, "mean_difference": -18.3, "mean_absolute_difference_as_percent_of_the_mean_size": 9.9, "mean_absolute_difference_in_changes_between_members_as_percent_of_their_mean_size": 7.6}, "PBEsol against HSE06": {"on_each_member's_sign": {"agree": 4, "disagree": 0}, "on_each_pair's_order": {"agree": 6, "disagree": 0}, "mean_difference": 44.3, "mean_absolute_difference_as_percent_of_the_mean_size": 24.5, "mean_absolute_difference_in_changes_between_members_as_percent_of_their_mean_size": 31.6}}}]}